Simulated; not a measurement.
{"formula": "Ba3MnThS6", "space_group": "R-3c", "property": "magnetic ground state among collinear orders", "method": {"name": "r²SCAN+rVV10", "program": "dft", "known_error": "On insulators without a U in our tests, it told rightly whether a magnet has a net moment or is an antiferromagnet in 124 of 135, missed measured ordered moments by 0.4 μB on average, and gave an order to 9 of 22 that really have none. Its competing phases and elements may have used any of our builds. Put on one zero, their energies agreed within 0.13 meV per atom in nine of ten, but about one magnetic run in fifty ended in another state."}, "notes": ["The moments are spins alone, and a site's is that within a sphere whose radius is about 0.4 of its atom's shortest bond.", "The values with spin–orbit coupling rest on a further run, with no atom moved and the spins started along c. All the others leave it out.", "Without a U, the gap in r²SCAN+rVV10 of a compound with moments on an open d shell can be several times too narrow."], "caution": "Some of these results are doubtful; see the notes after them.", "structure": {"cell": {"a": 12.086, "c": 13.842}, "sites": [["Ba", "18e", 0.3796, 0, 0.25], ["Mn", "6b", 0, 0, 0], ["Th", "6a", 0, 0, 0.25], ["S", "36f", 0.0258, 0.1826, 0.3847]], "relaxed_in": "r²SCAN+rVV10", "starting_structure": "a guess, made by putting other elements into another crystal's structure, and relaxing or resizing it with learned potentials"}, "values": {"magnetic_order": "antiferromagnetic", "kind_of_order_is_decided_in_this_method": true, "net_moment_μB_per_formula_unit": 0.0, "site_moments_μB": {"Mn": [4.34, -4.34], "S": [0.03, -0.03]}, "with_spin_orbit": {"sizes_of_spin_moments_μB": {"Mn": 4.34}}, "without_it_on_the_same_k_points": {"sizes_of_spin_moments_μB": {"Mn": 4.34}}, "list_of_orders": [{"order": "the ground state's order (spins opposed in all of the Mn–Mn pairs at 6.92 Å and 1/3 at 7.35 Å)", "energy_meV_per_magnetic_atom": -4.0}, {"order": "spins opposed in all of the Mn–Mn pairs at 6.92 Å and all at 7.35 Å", "energy_meV_per_magnetic_atom": -3.1}, {"order": "spins opposed in none of the Mn–Mn pairs at 6.92 Å and 2/3 at 7.35 Å", "energy_meV_per_magnetic_atom": -2.7}, {"order": "spins opposed in half of the Mn–Mn pairs at 6.92 Å and half at 7.35 Å", "energy_meV_per_magnetic_atom": -2.5}, {"order": "parallel spins", "energy_meV_per_magnetic_atom": 0}]}, "ground_state": {"method": "r²SCAN+rVV10", "program": "dft", "energy_above_hull_meV_per_atom": 1}, "notes_on_the_results": {"notes": ["By their coarse meshes of k-points, the list's energies can be several meV off.", "Spins are opposed in all of the Mn–Mn pairs at 6.92 Å and in 1/3 at 7.35 Å. The spins form alternating (012) layers, 5.8 Å apart. With its spins parallel, the net moment is 5.00 μB per formula unit, which counts the spin outside the spheres too.", "This is the lowest state found from five collinear starts. The list's distances and energies, per Mn, are from rougher runs with fewer k-points, on the structure relaxed from parallel spins. With the full k-points, and relaxed only where that promised a gain, this state lies 3.9 meV per Mn below parallel spins. Relaxing this order promised next to no gain, so its structure is the one to which the parallel start relaxed. In rougher runs, whose k-points may differ, another magnetic order lies only 1.3 meV per Mn above the one that is given, and has a gap in r²SCAN+rVV10 that is about 0.3 eV narrower."]}}